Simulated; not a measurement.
{"subject": "Diffusion of O as an interstitial along the Σ3 (111)[1-10] symmetric tilt boundary of NiSi2 (fluorite)", "series": ["Interstitials diffusing along the Σ3 (111)[1-10] symmetric tilt boundary of NiSi2 (fluorite), in which the moving element changes", "Diffusion of O as an interstitial along grain boundaries of NiSi2 (fluorite), in which the boundary changes"], "method": "Plane-wave PAW r²SCAN, at a cutoff of 540 eV, with no spin–orbit coupling, zero-point energy, tunnelling or entropy. The periodic cell has 210 sites and one defect, 10.1 Å from its images. Its size is fixed, as are the atoms at its second boundary, 16.4 Å away. The perfect crystal's cell has 96 sites, and meshes that are about as dense. A learned potential proposed the defect's forms and the hops between them, some of several atoms at once, within about 4.5 Å of the boundary. An optimiser of ours then relaxed on r²SCAN's forces the forms that might be lowest, and the forms and saddles of the lowest routes, aiming at 0.03 eV/Å, on 4 k-points and with a Gaussian smearing of 0.25 eV. Those runs had no spin. Hops in which atoms pass from site to site in a ring round the cell, or that take an antisite about half its width from the rest of the defect, were left out. Each relaxed hop was traced from end to end, in steps that move no atom by more than about 1 Å, so a short one may have no points but its ends and its top. No frequencies were calculated. Each energy is a single point on 21 k-points, with a search for lower electronic states, extrapolated from a smearing of 0.15 eV. There the program solves a few k-points and interpolates to the rest, and the search's trials take a coarser mesh. The other methods are such single points on r²SCAN's deciding structures, on 21 k-points, scaled to their own volume of NiSi2: PBEsol (510 eV, lengths × 1.0007) and RPBE (510 eV, lengths × 1.0174). Lengths, charges and moments are r²SCAN's. A route is a chain of hops that carries O on without end, at least partly along the named direction, and its migration barrier is its highest point over that defect's lowest form. Each migration barrier counts from the lowest state in its own cell, so where the boundary binds the mover it can have a higher one than the crystal and still carry more.", "known_errors": "In random cases without a gap, a second search, twice as hard and on another potential, changed the easiest direction's value by 0.03 eV on average (2% of the mean value), and by over 0.1 eV in 4 of 32, and the other direction's by 0.02 eV on average (1% of the mean value), and by over 0.1 eV in 3 of 32. In tests, mostly of metals' grain boundaries, a new search in a cell of about twice the area changed the easiest direction's value by 0.15 eV on average (8% of the mean value), and by over 0.1 eV in 7 of 12, and the other direction's by 0.13 eV on average (6% of the mean value), and by over 0.1 eV in 3 of 11. One ordered boundary or interface at 0 K isn't a real one, which is more disordered and has many routes. ", "lab_check": "Too few measurements could be compared to pass or fail our migration barriers in conducting compounds. The mean error of r²SCAN was 1.56 eV for 3 loosely measured activation energies of guests in films of TiN (205% of their size, with all of ours too high). Such measurements disagree widely, and a film may have open gaps between its grains.", "clean_boundary": {"method": "r²SCAN", "crystal": "fluorite", "sigma": 3, "disorientation_deg": 60.0, "energy_J_m2": 0.639, "excess_volume_A": 0.82, "work_of_separation_J_m2": 1.59, "roomiest_hole_radius_A": 2.51, "roomiest_hole_radius_in_the_bulk_A": 2.33, "repeat_in_coincidence_cells": 1, "found_by": "A search of 7,980 trials on interatomic potentials, ranked by the learned PET-MAD, varied the grains' slide, the boundary's number of atoms and its repeat, at the crystal's composition. r²SCAN relaxed the lowest candidates, and this is the lowest of those that ended soundly, or the simplest that ties with it."}, "in_the_perfect_crystal": [{"defect": "O as an interstitial", "searched": {"PET-MAD": {"starts": 23, "forms": 2, "paths": 24}, "r²SCAN": {"forms": 1, "paths": 3}}, "forms": [{"form": "A", "O": {"neighbours_A": {"Si": [1.67, 1.67], "Ni": [1.9]}, "next_atom_beyond_those_A": 2.6, "Voronoi_volume_A3": 11.4, "Bader_charge_e": -1.66}, "over_the_lowest_form_eV": {"r²SCAN": 0.0}}], "main_hops": [{"hop": 1, "between_forms": ["A", "A"], "atoms_that_move_A": [["Si", 0.81], ["Si", 0.81]], "Si_at_the_top": {"neighbours_A": {"O": [1.63]}, "next_atom_beyond_those_A": 2.22, "Voronoi_volume_A3": 11.8, "Bader_charge_e": 1.18}, "top_over_its_two_ends_eV": {"r²SCAN": [0.53, 0.53]}, "top_over_the_lowest_form_eV": {"r²SCAN": 0.53}}, {"hop": 2, "between_forms": ["A", "A"], "atoms_that_move_A": [["O", 1.56]], "O_at_the_top": {"neighbours_A": {"Si": [1.69, 1.96, 1.97], "Ni": [1.99]}, "next_atom_beyond_those_A": 2.67, "Voronoi_volume_A3": 10.3, "Bader_charge_e": -1.67}, "top_over_its_two_ends_eV": {"r²SCAN": [0.96, 0.96]}, "top_over_the_lowest_form_eV": {"r²SCAN": 0.96}}], "lowest_route_in_any_direction": {"hops_in_a_repeat": 5, "repeat_A": 3.8, "highest_hop": 2, "migration_barrier_eV": {"r²SCAN": 0.96, "PBEsol": 0.74, "RPBE": 0.84}}}], "at_the_boundary": [{"defect": "O as an interstitial", "searched": {"PET-MAD": {"starts": 58, "forms": 8, "paths": 147}, "r²SCAN": {"forms": 2, "paths": 3, "further_tops_looked_at": 16}}, "forms": [{"form": "A", "O": {"height_A": 0.0, "neighbours_A": {"Si": [1.59, 1.59]}, "next_atom_beyond_those_A": 3.1, "Voronoi_volume_A3": 19.2, "Bader_charge_e": -1.71}, "over_the_lowest_form_eV": {"r²SCAN": 0.0}}, {"form": "B", "O": {"height_A": 0.0, "neighbours_A": {"Si": [1.59, 1.59]}, "next_atom_beyond_those_A": 3.09, "Voronoi_volume_A3": 19.2, "Bader_charge_e": -1.71}, "over_the_lowest_form_eV": {"r²SCAN": 0.0}}], "main_hops": [{"hop": 1, "between_forms": ["B", "B"], "atoms_that_move_A": [["O", 3.67]], "O_at_the_top": {"height_A": 0.46, "neighbours_A": {"Si": [1.74, 2.1], "Ni": [1.94]}, "next_atom_beyond_those_A": 2.62, "Voronoi_volume_A3": 13.7, "Bader_charge_e": -1.44}, "top_over_its_two_ends_eV": {"r²SCAN": [1.8, 1.8]}, "top_over_the_lowest_form_eV": {"r²SCAN": 1.8}}], "lowest_route_along_[1-10]": {"hops_in_a_repeat": 3, "repeat_A": {"[1-10]": 1.9, "[11-2]": 3.3}, "highest_hop": 1, "migration_barrier_eV": {"r²SCAN": 1.8, "PBEsol": 1.44, "RPBE": 1.66}}, "lowest_route_along_[11-2]": {"hops_in_a_repeat": 3, "repeat_A": {"[1-10]": 1.9, "[11-2]": 3.3}, "highest_hop": 1, "migration_barrier_eV": {"r²SCAN": 1.8, "PBEsol": 1.44, "RPBE": 1.66}}}], "result": {"in the perfect crystal": {"migration_barrier_eV": {"r²SCAN": 0.96, "PBEsol": 0.74, "RPBE": 0.84}}, "along [1-10]": {"migration_barrier_eV": {"r²SCAN": 1.8, "PBEsol": 1.44, "RPBE": 1.66}}, "along [11-2]": {"migration_barrier_eV": {"r²SCAN": 1.8, "PBEsol": 1.44, "RPBE": 1.66}}, "segregation_energy_eV_negative_if_bound": {"r²SCAN": -1.71, "PBEsol": -1.59, "RPBE": -1.7}, "easiest_top_over_the_lowest_state_in_the_perfect_crystal_eV": {"r²SCAN": 0.09, "PBEsol": -0.15, "RPBE": -0.04}, "easiest_direction_less_the_perfect_crystal_eV": {"r²SCAN": 0.84, "PBEsol": 0.7, "RPBE": 0.82}, "agreement": "The methods agree on the sign. In r²SCAN, PBEsol and RPBE the migration barrier is higher along the boundary. They span 0.14 eV, or 17% of the largest.", "with_the_segregation_energy_counted": {"about": "That difference plus the segregation energy is the change in the activation energy of the flux that this defect carries, while it's dilute and in equilibrium with the perfect crystal. A strongly bound one soon fills its sites, and then gains less. Another defect may carry more.", "easiest_direction_less_the_perfect_crystal_eV": {"r²SCAN": -0.87, "PBEsol": -0.89, "RPBE": -0.88}, "agreement": "The methods agree on the sign. In r²SCAN, PBEsol and RPBE that flux has a lower activation energy along the boundary. They span 0.02 eV, or 2% of the largest."}, "log10_rates": {"about": "The common logarithm of (kT/h) exp(−E/kT), per second, with that migration barrier as E. The prefactor is assumed, and entropies and correlation are left out, so it may be off by a few powers of ten. It's for a defect that is already there.", "at_100_C": {"easiest direction": {"r²SCAN": -11.4, "PBEsol": -6.6, "RPBE": -9.5, "spread": 4.8}, "perfect crystal": {"r²SCAN": -0.1, "PBEsol": 2.9, "RPBE": 1.5, "spread": 3.0}}, "at_400_C": {"easiest direction": {"r²SCAN": -0.3, "PBEsol": 2.4, "RPBE": 0.7, "spread": 2.7}, "perfect crystal": {"r²SCAN": 6.0, "PBEsol": 7.6, "RPBE": 6.9, "spread": 1.6}}}}, "structures": {"of": "O as an interstitial, at the boundary, relaxed in r²SCAN", "cell_A": [[9.5214, -3.2983, 0.0], [7.6171, 6.5966, 0.0], [0.0, 0.0, 32.7343]], "boundary_at_z_A": 16.37, "symbols": "Si Si Si Si Si Si Si Si Si Si Si Si Si Si Ni Si Si Ni Si Si Ni Si Si Ni Si Si Ni Si Si Ni Si Si Ni Si Si Ni Si Si Ni Si Si Ni Ni Si Si Ni Si Si Ni Si Si Ni Si Si Ni Si Si Ni Si Si Ni Si Si Ni Si Si Ni Si Si Ni Ni Si Si Ni Si Si Ni Si Si Ni Si Si Ni Si Si Ni Si Si Ni Si Si Ni Si Si Ni Si Si Ni Ni Si Si Ni Si Si Ni Si Si Ni Si Si Ni Si Si Ni Si Si Ni Si Si Ni Si Si Ni Si Si Ni Ni Si Si Ni Si Si Ni Si Si Ni Si Si Ni Si Si Ni Si Si Ni Si Si Ni Si Si Ni Si Si Ni Ni Si Si Ni Si Si Ni Si Si Ni Si Si Ni Si Si Ni Si Si Ni Si Si Ni Si Si Ni Si Si Ni Ni Si Si Ni Si Si Ni Si Si Ni Si Si Ni Si Si Ni Si Si Ni Si Si Ni Si Si Ni Si Si Ni O", "lowest_form_A": [[1.9, 0.0, 1.2], [1.9, 0.0, 31.53], [5.71, 0.0, 1.2], [5.71, 0.0, 31.53], [7.62, 3.3, 1.2], [7.62, 3.3, 31.53], [9.52, 0.0, 1.2], [9.52, 0.0, 31.53], [11.43, 3.3, 1.2], [11.43, 3.3, 31.53], [13.33, -0.0, 1.2], [13.33, -0.0, 31.53], [15.23, 3.3, 1.2], [15.23, 3.3, 31.53], [1.9, 2.2, 2.07], [3.81, 1.1, 2.64], [1.9, 2.2, 4.29], [3.81, 1.1, 5.09], [1.9, -0.01, 5.81], [3.8, 1.09, 7.39], [1.9, -0.01, 8.16], [1.91, 2.19, 8.91], [1.91, -0.02, 10.5], [1.91, 2.18, 11.21], [3.81, 1.08, 12.04], [1.93, 2.16, 13.64], [3.81, 1.08, 14.28], [1.88, -0.01, 15.16], [1.88, -0.01, 17.58], [3.81, 1.08, 18.46], [1.94, 2.16, 19.09], [3.82, 1.08, 20.7], [1.91, 2.18, 21.52], [1.91, -0.02, 22.24], [1.91, 2.19, 23.82], [1.91, -0.01, 24.58], [3.8, 1.09, 25.35], [1.9, -0.01, 26.93], [3.8, 1.1, 27.65], [1.9, 2.2, 28.44], [3.81, 1.1, 30.09], [1.9, 2.2, 30.67], [5.71, 2.2, 2.07], [7.62, 1.1, 2.64], [5.71, 2.19, 4.3], [7.62, 1.09, 5.09], [5.71, -0.0, 5.81], [7.61, 1.09, 7.39], [5.71, -0.01, 8.16], [5.71, 2.19, 8.91], [5.7, -0.01, 10.5], [5.7, 2.19, 11.21], [7.6, 1.1, 11.97], [5.68, 2.2, 13.67], [7.59, 1.1, 14.18], [5.73, -0.0, 15.15], [5.73, 0.0, 17.58], [7.59, 1.1, 18.56], [5.68, 2.2, 19.07], [7.6, 1.1, 20.77], [5.7, 2.19, 21.53], [5.7, -0.01, 22.24], [5.71, 2.19, 23.82], [5.71, -0.01, 24.58], [7.61, 1.09, 25.34], [5.71, -0.0, 26.93], [7.61, 1.09, 27.64], [5.71, 2.19, 28.44], [7.62, 1.1, 30.09], [5.71, 2.2, 30.67], [7.62, 5.5, 2.07], [9.52, 4.4, 2.64], [7.62, 5.5, 4.3], [9.52, 4.39, 5.09], [7.61, 3.29, 5.8], [9.52, 4.39, 7.39], [7.61, 3.29, 8.15], [7.62, 5.48, 8.91], [7.61, 3.28, 10.49], [7.62, 5.47, 11.21], [9.52, 4.39, 12.04], [7.61, 5.45, 13.66], [9.52, 4.39, 14.28], [7.61, 3.27, 15.16], [7.61, 3.27, 17.58], [9.52, 4.39, 18.46], [7.62, 5.45, 19.07], [9.52, 4.4, 20.7], [7.62, 5.47, 21.52], [7.61, 3.28, 22.25], [7.62, 5.49, 23.82], [7.61, 3.29, 24.59], [9.52, 4.39, 25.35], [7.61, 3.29, 26.93], [9.52, 4.39, 27.65], [7.62, 5.49, 28.44], [9.52, 4.4, 30.09], [7.62, 5.5, 30.67], [9.52, 2.2, 2.07], [11.42, 1.1, 2.64], [9.52, 2.19, 4.29], [11.42, 1.1, 5.09], [9.52, -0.0, 5.81], [11.42, 1.1, 7.39], [9.52, -0.01, 8.16], [9.52, 2.2, 8.91], [9.52, -0.01, 10.5], [9.52, 2.2, 11.21], [11.44, 1.1, 11.97], [9.52, 2.22, 13.64], [11.45, 1.09, 14.18], [9.52, -0.01, 14.78], [9.52, -0.01, 17.96], [11.45, 1.09, 18.56], [9.52, 2.22, 19.09], [11.44, 1.1, 20.77], [9.52, 2.2, 21.52], [9.52, -0.01, 22.24], [9.52, 2.2, 23.83], [9.52, -0.01, 24.57], [11.42, 1.1, 25.34], [9.52, -0.0, 26.92], [11.42, 1.1, 27.64], [9.52, 2.19, 28.44], [11.42, 1.1, 30.09], [9.52, 2.2, 30.67], [11.43, 5.5, 2.07], [13.33, 4.4, 2.64], [11.42, 5.49, 4.3], [13.33, 4.39, 5.09], [11.42, 3.3, 5.81], [13.33, 4.39, 7.39], [11.43, 3.3, 8.16], [11.42, 5.49, 8.93], [11.43, 3.3, 10.5], [11.42, 5.49, 11.24], [13.32, 4.38, 12.04], [11.42, 5.48, 13.7], [13.32, 4.38, 14.28], [11.43, 3.26, 15.16], [11.43, 3.26, 17.58], [13.32, 4.38, 18.46], [11.42, 5.48, 19.03], [13.32, 4.38, 20.7], [11.43, 5.49, 21.5], [11.43, 3.3, 22.24], [11.42, 5.49, 23.81], [11.43, 3.3, 24.58], [13.33, 4.39, 25.35], [11.42, 3.3, 26.93], [13.33, 4.39, 27.65], [11.42, 5.49, 28.44], [13.33, 4.4, 30.09], [11.42, 5.5, 30.67], [13.33, 2.2, 2.07], [15.24, 1.1, 2.64], [13.33, 2.2, 4.3], [15.23, 1.1, 5.08], [13.33, -0.0, 5.8], [15.23, 1.09, 7.38], [13.33, -0.0, 8.15], [13.33, 2.19, 8.91], [13.33, -0.0, 10.49], [13.34, 2.2, 11.21], [15.23, 1.09, 12.03], [13.35, 2.2, 13.66], [15.23, 1.08, 14.27], [13.32, -0.0, 15.16], [13.32, -0.0, 17.58], [15.23, 1.08, 18.47], [13.35, 2.2, 19.07], [15.23, 1.09, 20.7], [13.34, 2.2, 21.52], [13.33, -0.0, 22.25], [13.33, 2.19, 23.82], [13.33, -0.0, 24.59], [15.23, 1.09, 25.35], [13.33, -0.0, 26.93], [15.23, 1.1, 27.65], [13.33, 2.19, 28.44], [15.23, 1.1, 30.1], [13.33, 2.2, 30.67], [15.24, 5.5, 2.07], [17.14, 4.4, 2.64], [15.23, 5.49, 4.29], [17.14, 4.4, 5.09], [15.24, 3.3, 5.8], [17.14, 4.39, 7.39], [15.24, 3.29, 8.15], [15.23, 5.49, 8.91], [15.24, 3.29, 10.49], [15.22, 5.48, 11.22], [17.14, 4.37, 11.96], [15.2, 5.46, 13.64], [17.13, 4.35, 14.17], [15.25, 3.29, 15.16], [15.25, 3.29, 17.58], [17.13, 4.35, 18.56], [15.2, 5.46, 19.09], [17.14, 4.38, 20.77], [15.23, 5.48, 21.52], [15.24, 3.29, 22.25], [15.23, 5.49, 23.82], [15.24, 3.29, 24.59], [17.14, 4.39, 25.34], [15.23, 3.29, 26.93], [17.14, 4.39, 27.64], [15.23, 5.49, 28.44], [17.14, 4.4, 30.09], [15.23, 5.5, 30.67], [-0.03, 3.24, 16.37]], "top_of_the_easiest_route_A": [[1.9, 0.0, 1.2], [1.9, 0.0, 31.53], [5.71, 0.0, 1.2], [5.71, 0.0, 31.53], [7.62, 3.3, 1.2], [7.62, 3.3, 31.53], [9.52, 0.0, 1.2], [9.52, 0.0, 31.53], [11.43, 3.3, 1.2], [11.43, 3.3, 31.53], [13.33, 0.0, 1.2], [13.33, 0.0, 31.53], [15.23, 3.3, 1.2], [15.23, 3.3, 31.53], [1.9, 2.2, 2.08], [3.81, 1.1, 2.65], [1.91, 2.2, 4.3], [3.82, 1.1, 5.1], [1.91, 0.0, 5.82], [3.82, 1.1, 7.41], [1.91, 0.0, 8.17], [1.91, 2.2, 8.94], [1.92, 0.0, 10.51], [1.91, 2.2, 11.25], [3.84, 1.1, 12.0], [1.93, 2.21, 13.7], [3.86, 1.11, 14.22], [2.05, -0.02, 15.02], [1.77, -0.2, 17.38], [3.71, 1.06, 18.39], [1.88, 2.21, 19.06], [3.76, 1.07, 20.64], [1.88, 2.18, 21.49], [1.9, -0.02, 22.23], [1.89, 2.18, 23.8], [1.9, -0.02, 24.57], [3.8, 1.08, 25.33], [1.9, -0.01, 26.92], [3.8, 1.09, 27.64], [1.9, 2.19, 28.43], [3.81, 1.1, 30.08], [1.9, 2.2, 30.66], [5.71, 2.2, 2.08], [7.62, 1.1, 2.65], [5.72, 2.2, 4.3], [7.62, 1.1, 5.1], [5.72, 0.0, 5.82], [7.63, 1.1, 7.41], [5.73, -0.0, 8.17], [5.73, 2.2, 8.93], [5.74, -0.0, 10.52], [5.74, 2.2, 11.23], [7.64, 1.1, 12.05], [5.76, 2.2, 13.68], [7.64, 1.1, 14.28], [5.72, -0.0, 15.15], [5.66, -0.01, 17.55], [7.56, 1.11, 18.45], [5.64, 2.18, 18.99], [7.6, 1.08, 20.68], [5.68, 2.17, 21.46], [5.7, -0.02, 22.21], [5.69, 2.17, 23.78], [5.7, -0.02, 24.56], [7.6, 1.08, 25.33], [5.7, -0.01, 26.91], [7.61, 1.08, 27.64], [5.7, 2.19, 28.43], [7.62, 1.1, 30.09], [5.71, 2.2, 30.66], [7.62, 5.5, 2.08], [9.52, 4.4, 2.65], [7.62, 5.5, 4.3], [9.53, 4.4, 5.1], [7.62, 3.3, 5.82], [9.53, 4.4, 7.4], [7.63, 3.3, 8.17], [7.63, 5.5, 8.94], [7.64, 3.3, 10.52], [7.63, 5.5, 11.26], [9.54, 4.39, 12.03], [7.63, 5.49, 13.69], [9.54, 4.38, 14.26], [7.63, 3.29, 15.16], [7.6, 3.3, 17.57], [9.48, 4.4, 18.48], [7.59, 5.45, 19.22], [9.51, 4.37, 20.72], [7.6, 5.47, 21.56], [7.59, 3.26, 22.22], [7.6, 5.48, 23.84], [7.6, 3.27, 24.57], [9.5, 4.38, 25.32], [7.6, 3.28, 26.91], [9.51, 4.38, 27.63], [7.61, 5.48, 28.43], [9.52, 4.4, 30.08], [7.62, 5.5, 30.66], [9.52, 2.2, 2.08], [11.43, 1.1, 2.65], [9.53, 2.2, 4.3], [11.43, 1.1, 5.1], [9.53, 0.0, 5.82], [11.44, 1.1, 7.4], [9.53, 0.0, 8.17], [9.54, 2.2, 8.94], [9.54, 0.0, 10.52], [9.54, 2.2, 11.24], [11.44, 1.1, 12.05], [9.54, 2.19, 13.69], [11.44, 1.1, 14.29], [9.54, 0.02, 15.18], [9.48, 0.05, 17.61], [11.39, 1.11, 18.46], [9.48, 2.2, 19.05], [11.41, 1.08, 20.69], [9.5, 2.17, 21.49], [9.5, -0.02, 22.22], [9.51, 2.17, 23.8], [9.51, -0.02, 24.56], [11.41, 1.08, 25.32], [9.51, -0.01, 26.91], [11.42, 1.09, 27.63], [9.51, 2.19, 28.43], [11.42, 1.1, 30.08], [9.52, 2.2, 30.66], [11.43, 5.5, 2.08], [13.33, 4.4, 2.65], [11.43, 5.5, 4.3], [13.34, 4.4, 5.1], [11.43, 3.3, 5.82], [13.34, 4.4, 7.41], [11.44, 3.3, 8.17], [11.44, 5.5, 8.92], [11.44, 3.29, 10.51], [11.44, 5.5, 11.22], [13.34, 4.39, 12.02], [11.46, 5.49, 13.63], [13.33, 4.39, 14.25], [11.44, 3.3, 15.16], [11.4, 3.3, 17.57], [13.33, 4.38, 18.42], [11.42, 5.47, 19.04], [13.33, 4.37, 20.66], [11.43, 5.47, 21.48], [11.41, 3.28, 22.21], [11.42, 5.48, 23.79], [11.41, 3.28, 24.56], [13.31, 4.38, 25.33], [11.42, 3.29, 26.91], [13.32, 4.39, 27.63], [11.41, 5.48, 28.43], [13.33, 4.4, 30.08], [11.42, 5.5, 30.66], [13.33, 2.2, 2.08], [15.24, 1.1, 2.65], [13.34, 2.2, 4.3], [15.24, 1.1, 5.11], [13.34, 0.0, 5.82], [15.24, 1.1, 7.41], [13.34, -0.0, 8.18], [13.34, 2.2, 8.94], [13.34, -0.0, 10.52], [13.34, 2.19, 11.24], [15.25, 1.1, 12.04], [13.33, 2.19, 13.68], [15.25, 1.1, 14.27], [13.36, -0.0, 15.15], [13.3, 0.01, 17.56], [15.23, 1.1, 18.46], [13.3, 2.19, 19.03], [15.22, 1.08, 20.7], [13.31, 2.18, 21.49], [13.31, -0.02, 22.21], [13.32, 2.18, 23.8], [13.32, -0.02, 24.56], [15.22, 1.08, 25.33], [13.32, -0.01, 26.91], [15.22, 1.09, 27.63], [13.32, 2.19, 28.43], [15.23, 1.1, 30.08], [13.33, 2.2, 30.66], [15.24, 5.5, 2.08], [17.14, 4.4, 2.65], [15.24, 5.5, 4.3], [17.14, 4.4, 5.1], [15.24, 3.3, 5.83], [17.15, 4.4, 7.4], [15.25, 3.3, 8.18], [15.25, 5.5, 8.95], [15.25, 3.3, 10.52], [15.26, 5.49, 11.26], [17.16, 4.4, 12.06], [15.25, 5.5, 13.71], [17.16, 4.4, 14.3], [15.17, 3.28, 15.1], [15.34, 3.19, 17.49], [17.08, 4.42, 18.51], [15.18, 5.51, 19.04], [17.12, 4.37, 20.72], [15.22, 5.47, 21.48], [15.21, 3.28, 22.23], [15.22, 5.48, 23.79], [15.21, 3.28, 24.58], [17.13, 4.38, 25.33], [15.22, 3.29, 26.92], [17.13, 4.38, 27.63], [15.23, 5.48, 28.43], [17.14, 4.4, 30.08], [15.23, 5.5, 30.66], [0.17, 0.19, 16.83]]}, "run_times": ["search for forms and paths on the learned potential PET-MAD (211 atoms): 2,483 s on 16 vCPUs (Intel Xeon).", "r²SCAN relaxations of forms, paths and saddles in the DFT code, 14 runs (211 atoms): 51 to 13,469 s each on 16 vCPUs (AMD EPYC, Intel Xeon).", "search for forms and paths on the learned potential PET-MAD, 12 runs (97 to 211 atoms): 2 to 1,734 s each on 8 vCPUs (AMD EPYC, Intel Xeon).", "r²SCAN single point, with a search for lower electronic states, in the DFT code, 3 runs (211 atoms): 1,488 to 2,677 s each on 16 vCPUs (AMD EPYC 9755, Intel Xeon 6975P-C, Intel Xeon Platinum 8488C).", "PBEsol stresses of the perfect crystal, for its lattice, in the DFT code (3 atoms): 6 s on 16 vCPUs (AMD EPYC).", "PBEsol single point, with a search for lower electronic states, in the DFT code, 4 runs (210 to 211 atoms): 30 to 37 s each on one H100.", "RPBE stresses of the perfect crystal, for its lattice, in the DFT code (3 atoms): 6 s on 16 vCPUs (AMD EPYC).", "RPBE single point, with a search for lower electronic states, in the DFT code, 4 runs (210 to 211 atoms): 31 to 36 s each on one H100.", "r²SCAN single point, with a search for lower electronic states, in the DFT code, in which at least one calculation stopped for want of memory: 202 s on 16 vCPUs (AMD EPYC 9755).", "r²SCAN single point, with a search for lower electronic states, in the DFT code (210 atoms): 65 s on one H100.", "r²SCAN relaxations of forms, paths and saddles in the DFT code, 5 runs (97 atoms): 67 to 957 s each on 8 vCPUs (AMD EPYC, Intel Xeon).", "r²SCAN single point, with a search for lower electronic states, in the DFT code, 4 runs (96 to 97 atoms): 395 to 1,298 s each on 8 vCPUs (AMD EPYC, Intel Xeon).", "PBEsol single point, with a search for lower electronic states, in the DFT code, 3 runs (96 to 97 atoms): 288 to 506 s each on 8 vCPUs (AMD EPYC, Intel Xeon).", "RPBE single point, with a search for lower electronic states, in the DFT code, 3 runs (96 to 97 atoms): 302 to 872 s each on 8 vCPUs (AMD EPYC, AMD EPYC 9755, Intel Xeon)."]}